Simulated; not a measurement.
{"material": "R-3m CdCN₂(01-12) on Fd-3m MgSc₂S₄(100)", "family": "junctions of semiconductors and insulators", "design": {"substrate": "MgSc2S4", "film": "CdCN2", "fit": 1}, "method": "One abrupt interface between two stoichiometric slabs in vacuum, at 0 K, with the film strained to the substrate. Indices are on the axes of each space group's standard setting. Each crystal was relaxed beforehand in r²SCAN+rVV10 in VASP. The learned potential PET-MAD ranked its faces and endings, and with D3 chose the arrangement, and but for magnetic metals and some other magnets set the film's thinning and inner displacements and each slab's far face, which DFT holds as they are. r²SCAN+rVV10 in our DFT code (PAW, 480 eV, dipole correction) relaxed up to 6 Å on each side of the interface, and the same atoms of each slab alone, for up to three pairs of endings. The values are those of the pair with the highest work of separation less the cost of its two cuts, which is the potential's less what the bare slabs gain in DFT. Band edges are those of the unstrained bulk crystals in HSE06, plus any spin–orbit shift from r²SCAN in VASP, lined up by the atoms' potentials in each slab's middle, and followed to the interface along any field there.", "check_against_measurements": {"summary": "The valence offsets were compared with published measurements on 103 pairs, whatever face was measured, and the conduction offsets on 40, many of them derived from measured gaps. They were 0.91 and 0.93 eV off (root mean square). Half of the valence offsets were within 0.38 eV, but 19 missed by over 1 eV, and the worst by 3.9 eV. Sorted afterwards, those with a face that is said to be made neutral by a partly filled plane, or with a warning of a field, did no better than predicting no change, and those with a gap of over 6 eV were about 1.2 eV off. The work and the dipole are unchecked. About a fifth of the library was added after this comparison: most of its magnets, ordered alloys and semimetals, every crystal of over 24 atoms, and those with Pr, Nd or a noble gas.", "properties": {"valence offset": {"bar": "missed, with a mean error in a change of 0.92 eV, against a bar of 0.35 and 1.76 for predicting no change", "least_change_taken_as_resolved": "0.95 eV"}, "conduction offset": {"bar": "missed, with a mean error in a change of 0.70 eV, against a bar of 0.35 and 1.42 for predicting no change", "least_change_taken_as_resolved": "0.95 eV"}}}, "known_limit": "Our DFT code often warns that a k-mesh, which is shifted off Γ, lacks the crystal's symmetry. For 107 bulk crystals with that warning, the HSE06 gaps were within 0.1 eV of VASP's. Its effect on the slabs is untested.", "warnings": ["Nothing tests how far the two crystals would react in time, or whether this interface could be grown. Other faces, endings or oxygen contents can give very different values."], "caution": "Some of these results are doubtful; see the notes after them.", "substrate": {"formula": "MgSc2S4", "space_group": "Fd-3m", "lattice_lengths_A": [10.634, 10.634, 10.634], "face": "(100)", "cells_in_the_ending": 1, "outer_planes_before_relaxing": "ScS₂, Mg at 1.4 Å, Sc₂S₄ at 2.7 Å (the cut goes through a plane of Sc₂S₄, and leaves it partly filled, with ScS₂)", "on_the_relaxed_bare_face": "each element's outermost atom lies at a depth of 0.0 Å for S, 1.3 Å for Sc and 1.5 Å for Mg", "hse06_gap_eV": 2.61, "r2scan_rvv10_gap_without_spin_orbit_coupling_eV": 1.96, "spin_orbit_coupling_included": false, "bare_ionisation_energy_eV": 7.73, "bare_electron_affinity_eV": 5.13}, "film": {"formula": "CdCN2", "space_group": "R-3m", "lattice_lengths_A": [3.533, 3.533, 14.586], "face": "(01-12)", "cells_in_the_ending": 1, "outer_planes_before_relaxing": "N, CdC at 0.5 Å, N at 1.0 Å, N at 2.8 Å", "on_the_relaxed_bare_face": "each element's outermost atom lies at a depth of 0.0 Å for N, 0.3 Å for C and 0.4 Å for Cd", "note": "The lattice lengths are the unstrained crystal's, and the bare levels the strained film's.", "hse06_gap_eV": 3.6, "r2scan_rvv10_gap_without_spin_orbit_coupling_eV": 2.73, "spin_orbit_coupling_included": true, "bare_ionisation_energy_eV": 5.67, "bare_electron_affinity_eV": 2.07}, "fit": "6 cells of CdCN₂(01-12) on 2 of MgSc₂S₄(100), with [01-1-1] along [001], in 113.1 Å² and 266 atoms; the film is strained by +0.8% and +0.3% in the plane and +0.0% along its normal", "values": {"valence_offset_eV": 0.32, "conduction_offset_eV": 1.31, "work_of_separation_J_per_m2": 0.83, "shortest_distance_across_A": 2.13, "interface_dipole_eV": -1.75, "alignment": "staggered (type II), with the lower conduction edge in MgSc₂S₄ and the higher valence edge in CdCN₂"}, "standard_errors": {}, "definitions": {"valence_offset_eV": "The film's valence edge less the substrate's.", "conduction_offset_eV": "The film's conduction edge less the substrate's.", "work_of_separation_J_per_m2": "The energy to part the interface into two relaxed slabs, with the film still strained.", "shortest_distance_across_A": "The shortest distance between an atom of the substrate and one of the film.", "interface_dipole_eV": "How far joining raises the film's levels against the substrate's, from where a common vacuum level puts them."}, "search": ["the learned potential PET-MAD, with D3's dispersion, relaxed 64 placings, and has a work of separation of 0.76 J/m² for this one", "MgSc₂S₄ ends, before relaxing and in one cell of its face, in ScS₂, Mg at 1.4 Å, Sc₂S₄ at 2.7 Å (the cut goes through a plane of Sc₂S₄, and leaves it partly filled, with ScS₂)", "CdCN₂ ends, before relaxing and in one cell of its face, in N, CdC at 0.5 Å, N at 1.0 Å, N at 2.8 Å"], "other_endings": [], "bonding": "shortest distance across 2.13 Å (N–Sc, the film's atom first); contacts within 1.17 times their covalent radii and 0.7 Å of both atoms' shortest: N–Sc 3.5 per nm² at 2.13–2.18 Å, Cd–S 3.5 per nm² at 2.47–2.61 Å", "structure": {"cell_A": [[7.52, 7.52, 0.0], [-7.52, 7.52, 0.0], [0.0, 0.0, 51.84]], "symbols": "S Sc S Mg S S Sc Sc S S Mg S S Sc Sc S S Mg S S Sc Sc S S Mg S S Sc Sc S S Mg S S Sc Sc S S Mg S S Sc Sc S S Mg S Sc S S Sc S Mg S S Sc Sc S S Mg S S Sc Sc S S Mg S S Sc Sc S S Mg S S Sc Sc S S Mg S S Sc Sc S S Mg S S Sc Sc S S Mg S Sc S N Cd C N N Cd C N N Cd C N N Cd C N N Cd C N N Cd C N N Cd C N N Cd C N N Cd C N N Cd C N N Cd C N N Cd C N N Cd C N N Cd C N N Cd C N N Cd C N N Cd C N N Cd C N N Cd C N N Cd C N N Cd C N N Cd C N N Cd C N N Cd C N N Cd C N N Cd C N N Cd C N N Cd C N N Cd C N N Cd C N N Cd C N N Cd C N N Cd C N N Cd C N N Cd C N N Cd C N N Cd C N N Cd C N N Cd C N N Cd C N N Cd C N N Cd C N", "substrate_atoms": 98, "positions_from_the_learned_potential_A": [[-1.89, 7.9, 6.67], [-3.79, 7.88, 7.96], [-5.74, 9.23, 7.4], [-0.1, 0.27, 8.18], [3.67, 5.58, 9.34], [-3.6, 9.48, 9.92], [1.82, 3.39, 9.44], [-1.93, 11.44, 9.91], [-0.24, 2.04, 9.91], [0.04, 5.49, 9.59], [-3.71, 7.32, 11.16], [-1.72, 11.42, 12.36], [1.83, 3.77, 12.13], [0.12, 5.68, 12.28], [0.02, 1.95, 12.39], [-5.73, 7.57, 12.44], [-1.69, 7.51, 12.45], [3.76, 3.76, 13.67], [0.0, 1.77, 14.92], [0.0, 5.75, 14.92], [-1.88, 7.52, 15.0], [-5.64, 7.52, 15.0], [3.76, 5.75, 15.08], [-3.76, 9.29, 15.08], [0.0, 3.76, 16.33], [-5.53, 7.52, 17.58], [-1.99, 7.52, 17.58], [-3.76, 9.4, 17.66], [3.76, 5.64, 17.66], [-1.99, 11.28, 17.74], [1.99, 3.76, 17.74], [0.0, 0.0, 18.99], [3.75, 5.56, 20.23], [-3.76, 9.54, 20.26], [1.89, 3.81, 20.34], [-1.89, 11.36, 20.31], [0.01, 2.04, 20.28], [0.03, 5.56, 20.43], [-3.73, 7.49, 21.65], [-1.75, 11.27, 22.89], [1.76, 3.73, 22.91], [-0.01, 5.76, 23.12], [-0.02, 1.85, 22.73], [-5.71, 7.61, 23.18], [-1.72, 7.62, 22.96], [-3.73, 10.19, 23.8], [0.14, 5.67, 25.55], [1.67, 7.62, 25.79], [-3.59, 8.84, 25.7], [5.63, 7.9, 6.67], [3.73, 7.88, 7.96], [1.78, 9.23, 7.4], [-0.1, 7.79, 8.18], [-3.85, 5.58, 9.34], [3.92, 9.48, 9.92], [1.82, 10.91, 9.44], [-1.93, 3.92, 9.91], [-0.24, 9.56, 9.91], [0.04, 13.01, 9.59], [3.81, 7.32, 11.16], [-1.72, 3.9, 12.36], [1.83, 11.29, 12.13], [0.12, 13.2, 12.28], [0.02, 9.47, 12.39], [1.79, 7.57, 12.44], [5.83, 7.51, 12.45], [3.76, 11.28, 13.67], [0.0, 9.29, 14.92], [0.0, 13.27, 14.92], [5.64, 7.52, 15.0], [1.88, 7.52, 15.0], [-3.76, 5.75, 15.08], [3.76, 9.29, 15.08], [0.0, 11.28, 16.33], [1.99, 7.52, 17.58], [5.53, 7.52, 17.58], [3.76, 9.4, 17.66], [-3.76, 5.64, 17.66], [-1.99, 3.76, 17.74], [1.99, 11.28, 17.74], [0.0, 7.52, 18.99], [-3.75, 5.55, 20.21], [3.77, 9.54, 20.28], [1.87, 11.35, 20.31], [-1.87, 3.83, 20.32], [-0.0, 9.59, 20.23], [-0.0, 13.1, 20.45], [3.83, 7.48, 21.69], [-1.71, 3.76, 22.89], [1.73, 11.28, 22.82], [-0.02, 13.24, 23.13], [-0.03, 9.39, 22.66], [1.8, 7.66, 23.15], [5.76, 7.64, 23.13], [3.76, 10.27, 23.66], [0.24, 13.01, 25.53], [-5.41, 7.1, 25.78], [3.45, 9.39, 25.77], [2.46, 6.76, 45.17], [4.71, 6.5, 44.79], [1.63, 5.92, 44.88], [4.54, 8.84, 44.55], [2.12, 8.92, 42.45], [4.44, 8.74, 42.12], [3.81, 5.6, 42.04], [2.98, 4.78, 41.63], [4.23, 8.48, 39.8], [2.77, 4.59, 39.29], [3.4, 7.73, 39.29], [2.56, 6.99, 38.77], [0.06, 6.81, 36.98], [2.36, 6.69, 36.46], [5.49, 7.32, 36.46], [4.66, 6.58, 35.95], [2.16, 6.4, 34.16], [4.46, 6.28, 33.64], [1.32, 5.66, 33.64], [4.25, 8.68, 33.12], [1.72, 8.56, 31.29], [4.09, 8.43, 30.87], [3.45, 5.31, 30.92], [2.62, 4.53, 30.47], [4.05, 8.06, 28.66], [2.42, 4.42, 28.12], [3.31, 7.32, 28.06], [2.55, 6.58, 27.42], [-1.3, 3.0, 45.17], [0.95, 2.74, 44.79], [-2.13, 2.16, 44.88], [0.78, 5.08, 44.55], [-1.64, 5.16, 42.45], [0.68, 4.98, 42.12], [0.05, 1.84, 42.04], [-0.78, 1.02, 41.63], [0.47, 4.72, 39.8], [6.53, 8.35, 39.29], [-0.36, 3.97, 39.29], [-1.2, 3.23, 38.77], [3.82, 10.57, 36.98], [-1.4, 2.93, 36.46], [1.73, 3.56, 36.46], [0.9, 2.82, 35.95], [-1.6, 2.64, 34.16], [0.7, 2.52, 33.64], [5.08, 9.42, 33.64], [0.49, 4.92, 33.12], [-2.08, 4.83, 31.29], [0.3, 4.71, 30.86], [-0.3, 1.54, 30.92], [6.45, 8.23, 30.47], [0.17, 4.51, 28.58], [6.34, 8.06, 28.1], [-0.63, 3.63, 28.21], [-1.42, 2.78, 27.87], [-0.04, 9.26, 45.17], [2.21, 9.01, 44.79], [-0.88, 8.43, 44.88], [2.03, 11.34, 44.55], [-0.39, 11.42, 42.45], [1.93, 11.24, 42.12], [1.3, 8.1, 42.04], [0.48, 7.29, 41.63], [1.72, 10.98, 39.8], [0.26, 7.1, 39.29], [0.89, 10.24, 39.29], [0.06, 9.5, 38.77], [-2.45, 9.32, 36.98], [-0.15, 9.2, 36.46], [2.99, 9.83, 36.46], [2.15, 9.09, 35.95], [-0.35, 8.91, 34.16], [1.95, 8.79, 33.64], [-1.18, 8.17, 33.64], [1.75, 11.19, 33.12], [-0.8, 11.05, 31.28], [1.54, 10.87, 30.81], [0.89, 7.81, 30.78], [0.06, 7.06, 30.27], [1.29, 10.54, 28.47], [-0.38, 6.64, 27.93], [0.81, 9.63, 27.8], [0.35, 8.72, 27.12], [-3.8, 5.5, 45.17], [-1.55, 5.25, 44.79], [-4.64, 4.67, 44.88], [-1.73, 7.58, 44.55], [-4.15, 7.66, 42.45], [-1.83, 7.48, 42.12], [-2.46, 4.35, 42.04], [-3.28, 3.53, 41.63], [-2.04, 7.22, 39.8], [4.02, 10.86, 39.29], [-2.87, 6.48, 39.29], [-3.7, 5.74, 38.77], [1.31, 13.08, 36.98], [-3.91, 5.44, 36.46], [-0.77, 6.07, 36.46], [-1.6, 5.33, 35.95], [-4.11, 5.15, 34.16], [-1.81, 5.03, 33.64], [2.58, 11.93, 33.64], [-2.01, 7.43, 33.12], [-4.58, 7.33, 31.28], [-2.25, 7.18, 30.81], [-2.88, 4.06, 30.77], [3.84, 10.81, 30.24], [-2.56, 6.93, 28.47], [3.81, 10.48, 27.96], [-3.45, 6.36, 27.84], [-4.35, 5.81, 27.2], [-2.55, 11.77, 45.17], [-0.3, 11.51, 44.79], [-3.38, 10.94, 44.88], [-0.48, 13.85, 44.55], [4.63, 6.41, 42.45], [-0.58, 13.75, 42.12], [-1.21, 10.61, 42.04], [-2.03, 9.8, 41.63], [-0.79, 13.49, 39.8], [-2.25, 9.61, 39.29], [-1.62, 12.75, 39.29], [-2.45, 12.01, 38.77], [2.56, 4.31, 36.98], [-2.66, 11.7, 36.46], [0.48, 12.34, 36.46], [-0.35, 11.6, 35.95], [-2.86, 11.42, 34.16], [-0.56, 11.29, 33.64], [-3.69, 10.67, 33.64], [-0.76, 13.7, 33.12], [4.28, 6.09, 31.36], [-0.93, 13.43, 30.84], [-1.59, 10.27, 30.75], [-2.38, 9.48, 30.23], [-1.16, 13.31, 28.54], [-2.75, 9.42, 27.95], [-2.01, 12.49, 28.15], [-2.85, 11.69, 27.81], [-6.31, 8.01, 45.17], [-4.06, 7.75, 44.79], [-7.14, 7.18, 44.88], [-4.23, 10.09, 44.55], [0.87, 2.65, 42.45], [-4.34, 9.99, 42.12], [-4.97, 6.85, 42.04], [-5.79, 6.04, 41.63], [-4.55, 9.73, 39.8], [1.51, 13.37, 39.29], [-5.38, 8.99, 39.29], [-6.21, 8.25, 38.77], [6.32, 8.07, 36.98], [-6.41, 7.94, 36.46], [-3.28, 8.58, 36.46], [-4.11, 7.84, 35.95], [-6.62, 7.66, 34.16], [-4.32, 7.53, 33.64], [0.07, 14.43, 33.64], [-4.52, 9.94, 33.12], [0.48, 2.39, 31.36], [-4.73, 9.69, 30.85], [-5.35, 6.51, 30.77], [1.4, 13.2, 30.28], [-5.14, 9.64, 28.6], [1.0, 12.73, 27.99], [-5.83, 8.86, 27.97], [-6.52, 8.07, 27.33]], "relaxed_positions_A": [[-1.89, 7.9, 6.67], [-3.79, 7.88, 7.96], [-5.74, 9.23, 7.4], [-0.1, 0.27, 8.18], [3.67, 5.58, 9.34], [-3.6, 9.48, 9.92], [1.82, 3.39, 9.44], [-1.93, 11.44, 9.91], [-0.24, 2.04, 9.91], [0.04, 5.49, 9.59], [-3.71, 7.32, 11.16], [-1.72, 11.42, 12.36], [1.83, 3.77, 12.13], [0.12, 5.68, 12.28], [0.02, 1.95, 12.39], [-5.73, 7.57, 12.44], [-1.69, 7.51, 12.45], [3.76, 3.76, 13.67], [0.0, 1.77, 14.92], [0.0, 5.75, 14.92], [-1.88, 7.52, 15.0], [-5.64, 7.52, 15.0], [3.76, 5.75, 15.08], [-3.76, 9.29, 15.08], [0.0, 3.76, 16.33], [-5.53, 7.52, 17.58], [-1.99, 7.52, 17.58], [-3.76, 9.4, 17.66], [3.76, 5.64, 17.66], [-1.99, 11.28, 17.74], [1.99, 3.76, 17.74], [0.0, 0.0, 18.99], [3.75, 5.56, 20.23], [-3.76, 9.54, 20.26], [1.89, 3.81, 20.34], [-1.89, 11.36, 20.31], [0.01, 2.04, 20.29], [0.03, 5.56, 20.44], [-3.74, 7.49, 21.65], [-1.76, 11.28, 22.89], [1.76, 3.73, 22.92], [-0.01, 5.77, 23.13], [-0.03, 1.86, 22.74], [-5.71, 7.61, 23.19], [-1.71, 7.62, 22.94], [-3.74, 10.25, 23.84], [0.11, 5.69, 25.56], [1.65, 7.62, 25.8], [-3.57, 8.81, 25.69], [5.63, 7.9, 6.67], [3.73, 7.88, 7.96], [1.78, 9.23, 7.4], [-0.1, 7.79, 8.18], [-3.85, 5.58, 9.34], [3.92, 9.48, 9.92], [1.82, 10.91, 9.44], [-1.93, 3.92, 9.91], [-0.24, 9.56, 9.91], [0.04, 13.01, 9.59], [3.81, 7.32, 11.16], [-1.72, 3.9, 12.36], [1.83, 11.29, 12.13], [0.12, 13.2, 12.28], [0.02, 9.47, 12.39], [1.79, 7.57, 12.44], [5.83, 7.51, 12.45], [3.76, 11.28, 13.67], [0.0, 9.29, 14.92], [0.0, 13.27, 14.92], [5.64, 7.52, 15.0], [1.88, 7.52, 15.0], [-3.76, 5.75, 15.08], [3.76, 9.29, 15.08], [0.0, 11.28, 16.33], [1.99, 7.52, 17.58], [5.53, 7.52, 17.58], [3.76, 9.4, 17.66], [-3.76, 5.64, 17.66], [-1.99, 3.76, 17.74], [1.99, 11.28, 17.74], [0.0, 7.52, 18.99], [-3.75, 5.55, 20.22], [3.77, 9.54, 20.29], [1.88, 11.36, 20.3], [-1.86, 3.83, 20.31], [-0.0, 9.59, 20.22], [-0.01, 13.11, 20.46], [3.84, 7.49, 21.69], [-1.72, 3.78, 22.89], [1.73, 11.28, 22.82], [-0.03, 13.25, 23.15], [-0.03, 9.4, 22.66], [1.81, 7.66, 23.16], [5.77, 7.65, 23.15], [3.76, 10.29, 23.66], [0.28, 12.96, 25.53], [-5.41, 7.1, 25.77], [3.42, 9.4, 25.78], [2.48, 6.77, 45.18], [4.73, 6.51, 44.79], [1.64, 5.94, 44.88], [4.55, 8.85, 44.56], [2.13, 8.93, 42.45], [4.45, 8.75, 42.13], [3.82, 5.61, 42.05], [2.99, 4.79, 41.64], [4.24, 8.49, 39.81], [2.78, 4.6, 39.29], [3.41, 7.74, 39.29], [2.58, 7.01, 38.78], [0.07, 6.82, 36.99], [2.37, 6.7, 36.47], [5.51, 7.34, 36.47], [4.67, 6.6, 35.95], [2.17, 6.42, 34.16], [4.47, 6.29, 33.65], [1.34, 5.67, 33.65], [4.27, 8.69, 33.13], [1.73, 8.56, 31.31], [4.1, 8.43, 30.88], [3.46, 5.31, 30.93], [2.63, 4.53, 30.48], [4.05, 8.06, 28.67], [2.42, 4.42, 28.13], [3.31, 7.31, 28.07], [2.56, 6.58, 27.41], [-1.28, 3.01, 45.18], [0.97, 2.75, 44.79], [-2.12, 2.18, 44.88], [0.79, 5.09, 44.56], [-1.63, 5.17, 42.45], [0.69, 4.99, 42.13], [0.06, 1.85, 42.05], [-0.76, 1.03, 41.64], [0.48, 4.73, 39.81], [6.54, 8.36, 39.29], [-0.35, 3.98, 39.29], [-1.18, 3.25, 38.78], [3.83, 10.58, 36.99], [-1.39, 2.94, 36.47], [1.75, 3.58, 36.47], [0.91, 2.84, 35.95], [-1.59, 2.66, 34.16], [0.71, 2.53, 33.65], [5.1, 9.43, 33.65], [0.51, 4.93, 33.13], [-2.08, 4.85, 31.31], [0.3, 4.71, 30.86], [-0.29, 1.55, 30.92], [6.46, 8.23, 30.46], [0.17, 4.5, 28.6], [6.33, 8.05, 28.1], [-0.63, 3.63, 28.22], [-1.43, 2.78, 27.88], [-0.03, 9.27, 45.18], [2.22, 9.02, 44.79], [-0.86, 8.44, 44.88], [2.04, 11.36, 44.56], [-0.37, 11.43, 42.45], [1.94, 11.25, 42.13], [1.31, 8.12, 42.05], [0.49, 7.3, 41.64], [1.73, 10.99, 39.81], [0.27, 7.11, 39.29], [0.9, 10.25, 39.29], [0.07, 9.51, 38.78], [-2.44, 9.33, 36.99], [-0.14, 9.21, 36.47], [3.0, 9.84, 36.47], [2.17, 9.1, 35.95], [-0.34, 8.92, 34.16], [1.96, 8.8, 33.65], [-1.17, 8.18, 33.65], [1.76, 11.2, 33.13], [-0.8, 11.05, 31.29], [1.55, 10.87, 30.82], [0.89, 7.82, 30.79], [0.06, 7.07, 30.28], [1.27, 10.55, 28.49], [-0.38, 6.64, 27.94], [0.8, 9.64, 27.82], [0.36, 8.72, 27.13], [-3.79, 5.51, 45.18], [-1.54, 5.26, 44.79], [-4.62, 4.68, 44.88], [-1.72, 7.6, 44.56], [-4.13, 7.67, 42.45], [-1.82, 7.49, 42.13], [-2.45, 4.36, 42.05], [-3.27, 3.54, 41.64], [-2.03, 7.23, 39.81], [4.03, 10.87, 39.29], [-2.86, 6.49, 39.29], [-3.69, 5.75, 38.78], [1.32, 13.09, 36.99], [-3.9, 5.45, 36.47], [-0.76, 6.08, 36.47], [-1.59, 5.34, 35.95], [-4.1, 5.16, 34.16], [-1.8, 5.04, 33.65], [2.59, 11.94, 33.65], [-2.0, 7.44, 33.13], [-4.59, 7.34, 31.29], [-2.25, 7.18, 30.81], [-2.87, 4.07, 30.77], [3.85, 10.81, 30.25], [-2.55, 6.91, 28.49], [3.8, 10.46, 27.98], [-3.45, 6.36, 27.87], [-4.35, 5.85, 27.21], [-2.54, 11.78, 45.18], [-0.29, 11.52, 44.79], [-3.37, 10.95, 44.88], [-0.46, 13.86, 44.56], [4.64, 6.42, 42.45], [-0.56, 13.76, 42.13], [-1.19, 10.62, 42.05], [-2.02, 9.81, 41.64], [-0.77, 13.5, 39.81], [-2.23, 9.62, 39.29], [-1.6, 12.76, 39.29], [-2.44, 12.02, 38.78], [2.58, 4.32, 36.99], [-2.64, 11.71, 36.47], [0.49, 12.35, 36.47], [-0.34, 11.61, 35.95], [-2.84, 11.43, 34.16], [-0.54, 11.3, 33.65], [-3.68, 10.69, 33.65], [-0.75, 13.71, 33.13], [4.29, 6.1, 31.37], [-0.93, 13.43, 30.85], [-1.58, 10.27, 30.76], [-2.37, 9.49, 30.23], [-1.16, 13.31, 28.55], [-2.76, 9.41, 27.96], [-2.01, 12.49, 28.17], [-2.84, 11.68, 27.82], [-6.3, 8.02, 45.18], [-4.05, 7.76, 44.79], [-7.13, 7.19, 44.88], [-4.22, 10.1, 44.56], [0.88, 2.66, 42.45], [-4.32, 10.0, 42.13], [-4.95, 6.86, 42.05], [-5.78, 6.05, 41.64], [-4.53, 9.74, 39.81], [1.53, 13.38, 39.29], [-5.36, 9.0, 39.29], [-6.2, 8.26, 38.78], [6.34, 8.08, 36.99], [-6.4, 7.95, 36.47], [-3.27, 8.59, 36.47], [-4.1, 7.85, 35.95], [-6.6, 7.67, 34.16], [-4.3, 7.54, 33.65], [0.08, 14.45, 33.65], [-4.51, 9.95, 33.13], [0.48, 2.39, 31.37], [-4.73, 9.7, 30.86], [-5.34, 6.51, 30.79], [1.42, 13.2, 30.29], [-5.14, 9.64, 28.61], [1.0, 12.74, 28.0], [-5.84, 8.87, 27.98], [-6.52, 8.09, 27.3]], "largest_force_eV_per_A": 0.031}, "notes_on_the_results": {"warnings": ["MgSc₂S₄'s bare levels, and so the dipole, are those of its partly filled plane, and may be far from a real surface's. So may the line-up, where the crystals hardly bond.", "Alone, the slab of MgSc₂S₄ has rearranged, moving an atom of S by 2.0 Å. Its bare levels are that slab's, and the work is measured against it."]}, "run_times": ["structure search with the learned potential PET-MAD and D3 (266 atoms): 1,257 s on 16 vCPUs (AMD EPYC).", "r²SCAN+rVV10 potentials and edges of a bulk crystal in our DFT code, 2 runs (4 to 14 atoms): 4 to 10 s each on 16 vCPUs (AMD EPYC).", "HSE06 band edges of a bulk crystal in our DFT code, 2 runs (4 to 14 atoms): 6 to 12 s each on 16 vCPUs (AMD EPYC).", "r²SCAN+rVV10 relaxation of a slab in our DFT code, 3 runs (98 to 266 atoms): 100 to 423 s each on 16 vCPUs (AMD EPYC, Intel Xeon).", "r²SCAN+rVV10 single point of a slab in our DFT code, 3 runs (98 to 266 atoms): 31 to 199 s each on 16 vCPUs (AMD EPYC, Intel Xeon)."]}